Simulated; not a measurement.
{"material": "P-4m2 InGaAs₂(100) [zincblende (110)] on I-4 ZnGa₂Te₄(100)", "family": "junctions of semiconductors and insulators", "design": {"substrate": "ZnGa2Te4", "film": "InGaAs2", "fit": 1}, "method": "One abrupt interface between two stoichiometric slabs in vacuum, at 0 K, with the film strained to the substrate. Indices are on the axes of each space group's standard setting. Each crystal was relaxed beforehand in r²SCAN+rVV10 in VASP. The learned potential PET-MAD ranked its faces and endings, and with D3 chose the arrangement, and but for magnetic metals and some other magnets set the film's thinning and inner displacements and each slab's far face, which DFT holds as they are. r²SCAN+rVV10 in our DFT code (PAW, 480 eV, dipole correction) relaxed up to 6 Å on each side of the interface, and the same atoms of each slab alone, for up to three pairs of endings. The values are those of the pair with the highest work of separation less the cost of its two cuts, which is the potential's less what the bare slabs gain in DFT. Band edges are those of the unstrained bulk crystals in HSE06, plus any spin–orbit shift from r²SCAN in VASP, lined up by the atoms' potentials in each slab's middle, and followed to the interface along any field there.", "check_against_measurements": {"summary": "The valence offsets were compared with published measurements on 103 pairs, whatever face was measured, and the conduction offsets on 40, many of them derived from measured gaps. They were 0.91 and 0.93 eV off (root mean square). Half of the valence offsets were within 0.38 eV, but 19 missed by over 1 eV, and the worst by 3.9 eV. Sorted afterwards, those with a face that is said to be made neutral by a partly filled plane, or with a warning of a field, did no better than predicting no change, and those with a gap of over 6 eV were about 1.2 eV off. The work and the dipole are unchecked. About a fifth of the library was added after this comparison: most of its magnets, ordered alloys and semimetals, every crystal of over 24 atoms, and those with Pr, Nd or a noble gas.", "properties": {"valence offset": {"bar": "missed, with a mean error in a change of 0.92 eV, against a bar of 0.35 and 1.76 for predicting no change", "least_change_taken_as_resolved": "0.95 eV"}, "conduction offset": {"bar": "missed, with a mean error in a change of 0.70 eV, against a bar of 0.35 and 1.42 for predicting no change", "least_change_taken_as_resolved": "0.95 eV"}}}, "known_limit": "Our DFT code often warns that a k-mesh, which is shifted off Γ, lacks the crystal's symmetry. For 107 bulk crystals with that warning, the HSE06 gaps were within 0.1 eV of VASP's. Its effect on the slabs is untested.", "warnings": ["Under this face, InGaAs₂'s ordered cell has planes with unlike shares of In and Ga, where a random alloy's are alike. So its bare levels and the values belong to this ordering and ending, and needn't be the alloy's.", "InGaAs₂ is a small ordered cell, which stands for a crystal whose mixed atoms are usually disordered. Its gap and band edges may differ from a random one's by a few tenths of an eV.", "Nothing tests how far the two crystals would react in time, or whether this interface could be grown. Other faces, endings or oxygen contents can give very different values."], "caution": "Some of these results are doubtful; see the notes after them.", "substrate": {"formula": "ZnGa2Te4", "space_group": "I-4", "lattice_lengths_A": [5.977, 5.977, 11.822], "face": "(100)", "cells_in_the_ending": 1, "outer_planes_before_relaxing": "Te₂, ZnGa₂ at 1.6 Å, Te₄ at 3.1 Å (the cut goes through a plane of Te₄, and leaves it partly filled, with Te₂)", "on_the_relaxed_bare_face": "each element's outermost atom lies at a depth of 0.0 Å for Te, 1.5 Å for Ga and 2.0 Å for Zn", "hse06_gap_eV": 1.54, "r2scan_rvv10_gap_without_spin_orbit_coupling_eV": 1.39, "spin_orbit_coupling_included": true, "bare_ionisation_energy_eV": 5.7, "bare_electron_affinity_eV": 4.16}, "film": {"formula": "InGaAs2", "space_group": "P-4m2", "lattice_lengths_A": [4.129, 4.129, 5.929], "face": "(100)", "cells_in_the_ending": 1, "outer_planes_before_relaxing": "InAs, GaAs at 2.1 Å", "on_the_relaxed_bare_face": "each element's outermost atom lies at a depth of 0.0 Å for As, 0.7 Å for In and 2.2 Å for Ga", "note": "The lattice lengths are the unstrained crystal's, and the bare levels the strained film's.", "hse06_gap_eV": 0.56, "r2scan_rvv10_gap_without_spin_orbit_coupling_eV": 0.33, "spin_orbit_coupling_included": true, "bare_ionisation_energy_eV": 4.9, "bare_electron_affinity_eV": 4.34}, "fit": "3 cells of InGaAs₂(100) on 1 of ZnGa₂Te₄(100), with [001] along [010], in 70.7 Å² and 128 atoms; the film is strained by +0.8% and −4.5% in the plane and +0.8% along its normal", "values": {"valence_offset_eV": 0.67, "conduction_offset_eV": -0.31, "work_of_separation_J_per_m2": 0.41, "shortest_distance_across_A": 2.59, "interface_dipole_eV": -0.14, "alignment": "straddling (type I), with the lower conduction edge in InGaAs₂ and the higher valence edge in InGaAs₂"}, "standard_errors": {"work_of_separation_J_per_m2": 0.01, "valence_offset_eV": 0.3, "conduction_offset_eV": 0.3, "interface_dipole_eV": 0.18, "shortest_distance_across_A": 0.01}, "definitions": {"valence_offset_eV": "The film's valence edge less the substrate's.", "conduction_offset_eV": "The film's conduction edge less the substrate's.", "work_of_separation_J_per_m2": "The energy to part the interface into two relaxed slabs, with the film still strained.", "shortest_distance_across_A": "The shortest distance between an atom of the substrate and one of the film.", "interface_dipole_eV": "How far joining raises the film's levels against the substrate's, from where a common vacuum level puts them.", "standard_errors": "Rough allowances for tied endings, a field in a slab, charge in r²SCAN's bands or a semimetal's gap on the k-mesh. They aren't statistical, and leave out the method's own error."}, "search": ["the learned potential PET-MAD, with D3's dispersion, relaxed 64 placings of 2 pairs of endings, and has a work of separation of 0.37 J/m² for this one", "ZnGa₂Te₄ ends, before relaxing and in one cell of its face, in Te₂, ZnGa₂ at 1.6 Å, Te₄ at 3.1 Å (the cut goes through a plane of Te₄, and leaves it partly filled, with Te₂)", "InGaAs₂ ends, before relaxing and in one cell of its face, in InAs, GaAs at 2.1 Å", "InGaAs₂'s indices are on its ordered cell's axes, and its (100) is the (110) face of its parent zincblende"], "other_endings": ["in the same DFT with InGaAs₂ ending in GaAs, InAs at 2.1 Å, which ranks 0.02 J/m² behind: valence offset +0.06 eV, conduction offset −0.92 eV, dipole −0.51 eV and work of separation 0.39 J/m², with a bare ionisation energy of 5.13 eV for InGaAs₂ and As–Te nearest across (its joined cell's furthest atom, of Te, moved 1.05 Å)", "another pair of endings ties with the first, in this ranking or in the potential's alone, so its values could have come first"], "bonding": "shortest distance across 2.59 Å (As–Te, the film's atom first); contacts within 1.17 times their covalent radii and 0.7 Å of both atoms' shortest: As–Te 1.4 per nm² at 2.59 Å, In–Ga 1.4 per nm² at 2.77 Å, In–Te 2.8 per nm² at 3.01–3.08 Å", "structure": {"cell_A": [[5.977, 0.0, 0.0], [0.0, 11.822, 0.0], [0.0, 0.0, 64.0]], "symbols": "Te Te Zn Ga Ga Te Te Te Te Zn Ga Ga Te Te Te Te Zn Ga Ga Te Te Te Te Zn Ga Ga Te Te Te Te Zn Ga Ga Te Te Te Te Zn Ga Ga Te Te Te Te Zn Ga Ga Te Te Te Te Zn Ga Ga Te Te Ga As In As Ga As In As Ga As In As Ga As In As Ga As In As Ga As In As Ga As In As Ga As In As Ga As In As Ga As In As Ga As In As Ga As In As Ga As In As Ga As In As Ga As In As Ga As In As Ga As In As Ga As In As", "substrate_atoms": 56, "positions_from_the_learned_potential_A": [[4.54, 7.31, 7.55], [1.43, 10.42, 7.64], [3.37, 6.39, 9.57], [2.61, 11.37, 9.64], [5.94, 8.8, 9.06], [1.42, 1.61, 10.64], [4.58, 4.33, 10.66], [4.48, 10.18, 10.9], [1.5, 7.57, 10.9], [0.01, 0.04, 12.29], [0.01, 5.9, 12.28], [3.0, 2.97, 12.28], [4.4, 7.49, 13.67], [1.6, 10.25, 13.69], [1.39, 4.33, 13.86], [4.57, 1.58, 13.88], [2.99, 5.91, 15.27], [2.99, 11.82, 15.27], [5.98, 8.87, 15.27], [1.41, 1.58, 16.66], [4.58, 4.33, 16.68], [4.38, 10.25, 16.85], [1.58, 7.49, 16.87], [5.98, 11.82, 18.26], [5.98, 5.91, 18.26], [2.99, 2.96, 18.26], [4.4, 7.49, 19.65], [1.6, 10.25, 19.67], [1.39, 4.33, 19.84], [4.57, 1.58, 19.86], [2.99, 5.91, 21.25], [2.99, 11.82, 21.25], [5.98, 8.87, 21.25], [1.41, 1.58, 22.64], [4.58, 4.33, 22.66], [4.38, 10.25, 22.83], [1.58, 7.49, 22.84], [5.98, 11.82, 24.24], [5.98, 5.91, 24.24], [2.99, 2.96, 24.24], [4.4, 7.49, 25.63], [1.6, 10.25, 25.65], [1.39, 4.33, 25.82], [4.57, 1.58, 25.83], [2.9, 5.97, 27.29], [3.06, 11.75, 27.16], [0.02, 8.82, 27.22], [1.58, 1.72, 28.36], [4.56, 4.56, 28.8], [4.38, 10.17, 28.83], [1.48, 7.54, 28.97], [5.9, 0.26, 29.52], [5.61, 6.32, 30.56], [3.01, 2.94, 30.19], [1.08, 4.24, 31.61], [4.72, 1.34, 31.5], [0.55, 5.05, 55.64], [5.39, 3.08, 56.45], [3.98, 3.08, 54.2], [2.3, 5.05, 53.97], [0.92, 5.05, 51.92], [5.47, 3.08, 52.0], [3.95, 3.08, 49.88], [2.28, 5.05, 49.88], [0.95, 5.07, 47.8], [5.51, 3.1, 47.8], [3.95, 3.08, 45.72], [2.28, 5.05, 45.72], [0.95, 5.07, 43.64], [5.51, 3.1, 43.64], [3.95, 3.08, 41.56], [2.28, 5.05, 41.56], [0.95, 5.07, 39.48], [5.51, 3.1, 39.48], [3.88, 3.13, 37.47], [2.29, 5.15, 37.43], [0.98, 5.17, 35.36], [5.62, 3.13, 35.53], [3.73, 2.86, 33.86], [2.62, 5.18, 33.47], [0.55, 8.99, 55.64], [5.39, 7.02, 56.45], [3.98, 7.02, 54.2], [2.3, 8.99, 53.97], [0.92, 8.99, 51.92], [5.47, 7.02, 52.0], [3.95, 7.02, 49.88], [2.28, 8.99, 49.88], [0.95, 9.01, 47.8], [5.51, 7.04, 47.8], [3.95, 7.02, 45.72], [2.28, 8.99, 45.72], [0.95, 9.01, 43.64], [5.51, 7.04, 43.64], [3.95, 7.02, 41.56], [2.28, 8.99, 41.56], [0.95, 9.01, 39.48], [5.51, 7.04, 39.48], [4.02, 7.1, 37.29], [2.24, 8.99, 37.33], [1.09, 8.95, 35.1], [5.49, 7.07, 35.08], [4.17, 7.27, 32.73], [2.18, 8.99, 32.84], [0.55, 1.11, 55.64], [5.39, 10.96, 56.45], [3.98, 10.96, 54.2], [2.3, 1.11, 53.97], [0.92, 1.11, 51.92], [5.47, 10.96, 52.0], [3.95, 10.96, 49.88], [2.28, 1.11, 49.88], [0.95, 1.13, 47.8], [5.51, 10.98, 47.8], [3.95, 10.96, 45.72], [2.28, 1.11, 45.72], [0.95, 1.13, 43.64], [5.51, 10.98, 43.64], [3.95, 10.96, 41.56], [2.28, 1.11, 41.56], [0.95, 1.13, 39.48], [5.51, 10.98, 39.48], [3.98, 10.88, 37.36], [2.33, 1.07, 37.49], [0.89, 1.04, 35.53], [5.49, 10.89, 35.23], [3.55, 11.09, 33.42], [1.86, 1.2, 33.38]], "relaxed_positions_A": [[4.54, 7.31, 7.55], [1.43, 10.42, 7.64], [3.37, 6.39, 9.57], [2.61, 11.37, 9.64], [5.94, 8.8, 9.06], [1.42, 1.61, 10.64], [4.58, 4.33, 10.66], [4.48, 10.18, 10.9], [1.5, 7.57, 10.9], [0.01, 0.04, 12.29], [0.01, 5.9, 12.28], [3.0, 2.97, 12.28], [4.4, 7.49, 13.67], [1.6, 10.25, 13.69], [1.39, 4.33, 13.86], [4.57, 1.58, 13.88], [2.99, 5.91, 15.27], [2.99, 11.82, 15.27], [5.98, 8.87, 15.27], [1.41, 1.58, 16.66], [4.58, 4.33, 16.68], [4.38, 10.25, 16.85], [1.58, 7.49, 16.87], [5.98, 11.82, 18.26], [5.98, 5.91, 18.26], [2.99, 2.96, 18.26], [4.4, 7.49, 19.65], [1.6, 10.25, 19.67], [1.39, 4.33, 19.84], [4.57, 1.58, 19.86], [2.99, 5.91, 21.25], [2.99, 11.82, 21.25], [5.98, 8.87, 21.25], [1.41, 1.58, 22.64], [4.58, 4.33, 22.66], [4.38, 10.25, 22.83], [1.58, 7.49, 22.84], [5.98, 11.82, 24.24], [5.98, 5.91, 24.24], [2.99, 2.96, 24.24], [4.4, 7.49, 25.63], [1.6, 10.25, 25.65], [1.39, 4.33, 25.82], [4.57, 1.58, 25.83], [2.91, 5.96, 27.31], [3.05, 11.75, 27.17], [0.04, 8.81, 27.23], [1.58, 1.72, 28.34], [4.56, 4.55, 28.8], [4.38, 10.16, 28.82], [1.5, 7.54, 28.96], [5.88, 0.29, 29.51], [5.63, 6.33, 30.59], [3.0, 2.95, 30.2], [1.08, 4.23, 31.63], [4.7, 1.36, 31.48], [0.55, 5.05, 55.65], [5.39, 3.08, 56.46], [3.98, 3.08, 54.21], [2.3, 5.05, 53.98], [0.92, 5.06, 51.93], [5.47, 3.09, 52.01], [3.95, 3.08, 49.89], [2.28, 5.05, 49.89], [0.95, 5.07, 47.81], [5.51, 3.1, 47.81], [3.95, 3.08, 45.73], [2.28, 5.05, 45.73], [0.95, 5.07, 43.65], [5.51, 3.1, 43.65], [3.95, 3.08, 41.57], [2.28, 5.05, 41.57], [0.95, 5.07, 39.49], [5.51, 3.1, 39.49], [3.87, 3.15, 37.48], [2.29, 5.17, 37.44], [0.98, 5.18, 35.37], [5.61, 3.13, 35.54], [3.71, 2.84, 33.9], [2.64, 5.18, 33.48], [0.55, 8.99, 55.65], [5.39, 7.02, 56.46], [3.98, 7.02, 54.21], [2.3, 8.99, 53.98], [0.92, 9.0, 51.93], [5.47, 7.03, 52.01], [3.95, 7.02, 49.89], [2.28, 9.0, 49.89], [0.95, 9.01, 47.81], [5.51, 7.04, 47.81], [3.95, 7.02, 45.73], [2.28, 9.0, 45.73], [0.95, 9.01, 43.65], [5.51, 7.04, 43.65], [3.95, 7.02, 41.57], [2.28, 9.0, 41.57], [0.95, 9.01, 39.49], [5.51, 7.04, 39.49], [4.02, 7.11, 37.31], [2.23, 8.99, 37.34], [1.1, 8.97, 35.1], [5.5, 7.09, 35.09], [4.17, 7.28, 32.74], [2.17, 8.99, 32.82], [0.55, 1.11, 55.65], [5.39, 10.96, 56.46], [3.98, 10.97, 54.21], [2.3, 1.11, 53.98], [0.92, 1.12, 51.93], [5.47, 10.97, 52.01], [3.95, 10.97, 49.89], [2.28, 1.11, 49.89], [0.95, 1.13, 47.81], [5.51, 10.99, 47.81], [3.95, 10.97, 45.73], [2.28, 1.11, 45.73], [0.95, 1.13, 43.65], [5.51, 10.99, 43.65], [3.95, 10.97, 41.57], [2.28, 1.11, 41.57], [0.95, 1.13, 39.49], [5.51, 10.99, 39.49], [3.98, 10.88, 37.38], [2.33, 1.07, 37.49], [0.88, 1.05, 35.54], [5.48, 10.89, 35.24], [3.56, 11.09, 33.43], [1.84, 1.18, 33.38]], "largest_force_eV_per_A": 0.024}, "notes_on_the_results": {"warnings": ["ZnGa₂Te₄'s bare levels, and so the dipole, are those of its partly filled plane, and may be far from a real surface's. So may the line-up, where the crystals hardly bond."]}, "run_times": ["structure search with the learned potential PET-MAD and D3 (128 atoms): 295 s on 16 vCPUs (AMD EPYC).", "r²SCAN+rVV10 potentials and edges of a bulk crystal in our DFT code, 2 runs (4 to 7 atoms): 6 to 7 s each on 16 vCPUs (AMD EPYC).", "HSE06 band edges of a bulk crystal in our DFT code, 2 runs (4 to 7 atoms): 7 to 13 s each on 16 vCPUs (AMD EPYC).", "r²SCAN+rVV10 relaxation of a slab in our DFT code, 5 runs (56 to 128 atoms): 121 to 479 s each on 16 vCPUs (AMD EPYC, Intel Xeon).", "r²SCAN+rVV10 single point of a slab in our DFT code, 5 runs (56 to 128 atoms): 36 to 449 s each on 16 vCPUs (AMD EPYC, Intel Xeon)."]}